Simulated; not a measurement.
{"series": "Clusters of 6 atoms on bare RuO₂(110)", "what_changes": "the metal", "about": "These values are gathered from the members' own records, and the series may have further members that aren't given here. A pair of members is compared in the methods that have both. The methods disagree on it if two put it in opposite orders, each by more than any stated margin, and it's otherwise too close to tell if one is within that margin. Signs are counted likewise. A percentage is null where the mean size is within the margin. Agreement between methods doesn't show that they're right.", "quantities": [{"quantity": "heaped less flat, for the whole cluster (positive if flat is lower), in eV", "methods_and_checks": ["Slab DFT in our DFT code, on the lowest flat and heaped clusters that a search with learned potentials and DFT found. Each semilocal method relaxed those, and any hybrid's or VASP's values are single points. A positive binding is a gain. One that breaks or much stretches a bond of the slab counts as reacted, and is used only where no other was found, or where most clusters react. A cluster is heaped if an atom sits on top of others, or stands over 1.2 Å above one and clearly further from the slab, so an upright one counts. Any other is called flat, and can be tilted, puckered or even three-dimensional. Either may be a saddle. This method missed our own marks against measurements. In r²SCAN+rVV10, dimers' binding on metals had a median error of 47% (0.09 eV; always guessing the measured median gives 34%), too strong in 6 of 14, with the right sign in 10 of 11 changes over 0.1 eV. Lone atoms' binding, nearly all on metals, had a median error of 26% (0.53 eV; always guessing the measured median gives 15%), too strong in 21 of 26, with the right sign in 48 of 62 changes over 0.1 eV. Whether the flat cluster of six is the lower gave the observed wetting in 50 of 59 pairs, and wrongly said 'wets' in 9 and 'does not wet' in 0, while guessing that metals alone are wetted gets 50. No nitride, silica or passivated face was among these. The search can miss a form's lowest cluster, and the slab, its mesh or a sheet's cell can be too small. A search of twice the effort from another seed, on 25 random pairs whose surface mostly stays intact, ended over 0.1 eV lower for 8 of 129 structures and as much higher for 1 (by at most 1.2 eV, or 11% of that one's binding against free atoms). It found 6 forms that the first hadn't, and missed 3. With a denser mesh (and a metal one layer thicker) or a wider sheet, the binding per atom of 12 clusters of four against free atoms moved by at most 0.09 eV (2%). Heaped less flat moved by at most 0.11 eV (10% of its mean size), but for one case whose new search missed the lowest heap, by 2.0 eV."], "members": [{"member": "Ag", "note": "Its own record lists doubts.", "PBEsol": 0.07, "r²SCAN+rVV10": 0.38, "RPBE": -0.4}, {"member": "Al", "note": "A reacted structure lies 6.5 eV lower in PBEsol. Its own record lists doubts.", "PBEsol": 0.97, "r²SCAN+rVV10": 0.89, "RPBE": 0.65}, {"member": "Au", "note": "In RPBE its lone adatom is another, from a wider search. Its own record lists doubts.", "PBEsol": -0.18, "r²SCAN+rVV10": 0.01, "RPBE": -0.78}, {"member": "Bi", "note": "Its own record lists doubts.", "PBEsol": 0.7, "r²SCAN+rVV10": 0.85, "RPBE": 0.04}, {"member": "Co", "note": "In r²SCAN+rVV10 its lone adatom is another, from a wider search. Its own record lists doubts.", "PBEsol": -0.11, "r²SCAN+rVV10": 0.51, "RPBE": -0.08}, {"member": "Cu", "note": "In r²SCAN+rVV10 and RPBE its lone adatom is another, from a wider search. Its own record lists doubts.", "PBEsol": 0.01, "r²SCAN+rVV10": 0.23, "RPBE": -0.42}, {"member": "Fe", "note": "Its own record lists doubts.", "PBEsol": 0.25, "r²SCAN+rVV10": 0.87, "RPBE": 0.0}, {"member": "In", "note": "Its own record lists doubts.", "PBEsol": 0.35, "r²SCAN+rVV10": 0.51}, {"member": "Ir", "note": "Its own record lists doubts.", "PBEsol": -0.18, "r²SCAN+rVV10": 0.25, "RPBE": -0.57}, {"member": "Mg", "note": "A reacted structure lies 3.4 eV lower in PBEsol. Its own record lists doubts.", "PBEsol": 1.94, "r²SCAN+rVV10": 1.99}, {"member": "Mn", "note": "A reacted structure lies 1.2 eV lower in PBEsol. Its own record lists doubts.", "PBEsol": 0.63, "r²SCAN+rVV10": 1.43, "RPBE": 1.06}, {"member": "Mo", "note": "Its flat form's atoms differ in height by 0.9 Å, so that form isn't a level layer. A reacted structure lies 5.8 eV lower in PBEsol. In r²SCAN+rVV10 and RPBE its lone adatom is another, from a wider search. Its own record lists doubts.", "PBEsol": 0.31, "r²SCAN+rVV10": 0.17, "RPBE": -0.16}, {"member": "Ni", "note": "A reacted structure lies 0.5 eV lower in PBEsol. In RPBE its lone adatom is another, from a wider search. Its own record lists doubts.", "PBEsol": 0.03, "r²SCAN+rVV10": 0.39, "RPBE": -0.22}, {"member": "Pd", "note": "Its own record lists doubts.", "PBEsol": -0.01, "r²SCAN+rVV10": -0.31, "RPBE": -0.29}, {"member": "Pt", "note": "Its own record lists doubts.", "PBEsol": 0.08, "r²SCAN+rVV10": -0.14, "RPBE": -0.39}, {"member": "Rh", "note": "Its own record lists doubts.", "PBEsol": -0.17, "r²SCAN+rVV10": 0.17, "RPBE": -0.41}, {"member": "Ru", "note": "Its own record lists doubts.", "PBEsol": -0.89, "r²SCAN+rVV10": -0.69, "RPBE": -1.91}, {"member": "Sb", "note": "Its own record lists doubts.", "PBEsol": 0.83, "r²SCAN+rVV10": 1.02, "RPBE": 0.6}, {"member": "Sn", "note": "Its flat form's atoms differ in height by 1.0 Å, so that form isn't a level layer. Its own record lists doubts.", "PBEsol": 0.93, "r²SCAN+rVV10": 1.06, "RPBE": 0.71}, {"member": "Zn", "note": "Its own record lists doubts.", "PBEsol": 0.44, "RPBE": 0.1}], "agreement": {"margin": 0.05, "r²SCAN+rVV10 against PBEsol": {"on_each_member's_sign": {"agree": 11, "disagree": 4, "too_close_to_tell": 4}, "on_each_pair's_order": {"agree": 129, "disagree": 24, "too_close_to_tell": 18}, "mean_difference": 0.212, "mean_absolute_difference_as_percent_of_the_mean_size": 63.8, "mean_absolute_difference_in_changes_between_members_as_percent_of_their_mean_size": 49.3}, "RPBE against PBEsol": {"on_each_member's_sign": {"agree": 10, "disagree": 3, "too_close_to_tell": 5}, "on_each_pair's_order": {"agree": 122, "disagree": 14, "too_close_to_tell": 17}, "mean_difference": -0.343, "mean_absolute_difference_as_percent_of_the_mean_size": 104.6, "mean_absolute_difference_in_changes_between_members_as_percent_of_their_mean_size": 57.2}}}, {"quantity": "binding per atom, against lone adatoms, in eV", "methods_and_checks": ["Slab DFT in our DFT code, on the lowest flat and heaped clusters that a search with learned potentials and DFT found. Each semilocal method relaxed those, and any hybrid's or VASP's values are single points. A positive binding is a gain. One that breaks or much stretches a bond of the slab counts as reacted, and is used only where no other was found, or where most clusters react. A cluster is heaped if an atom sits on top of others, or stands over 1.2 Å above one and clearly further from the slab, so an upright one counts. Any other is called flat, and can be tilted, puckered or even three-dimensional. Either may be a saddle. This method missed our own marks against measurements. In r²SCAN+rVV10, dimers' binding on metals had a median error of 47% (0.09 eV; always guessing the measured median gives 34%), too strong in 6 of 14, with the right sign in 10 of 11 changes over 0.1 eV. Lone atoms' binding, nearly all on metals, had a median error of 26% (0.53 eV; always guessing the measured median gives 15%), too strong in 21 of 26, with the right sign in 48 of 62 changes over 0.1 eV. Whether the flat cluster of six is the lower gave the observed wetting in 50 of 59 pairs, and wrongly said 'wets' in 9 and 'does not wet' in 0, while guessing that metals alone are wetted gets 50. No nitride, silica or passivated face was among these. The search can miss a form's lowest cluster, and the slab, its mesh or a sheet's cell can be too small. A search of twice the effort from another seed, on 25 random pairs whose surface mostly stays intact, ended over 0.1 eV lower for 8 of 129 structures and as much higher for 1 (by at most 1.2 eV, or 11% of that one's binding against free atoms). It found 6 forms that the first hadn't, and missed 3. With a denser mesh (and a metal one layer thicker) or a wider sheet, the binding per atom of 12 clusters of four against free atoms moved by at most 0.09 eV (2%). Heaped less flat moved by at most 0.11 eV (10% of its mean size), but for one case whose new search missed the lowest heap, by 2.0 eV."], "members": [{"member": "Ag", "note": "Its own record lists doubts.", "PBEsol": 0.79, "r²SCAN+rVV10": 0.86, "RPBE": 0.59}, {"member": "Al", "note": "A reacted structure lies 6.5 eV lower in PBEsol. Its own record lists doubts.", "PBEsol": 0.27, "r²SCAN+rVV10": -0.04, "RPBE": 0.06}, {"member": "Au", "note": "In RPBE its lone adatom is another, from a wider search. Its own record lists doubts.", "PBEsol": 1.06, "r²SCAN+rVV10": 1.12, "RPBE": 0.79}, {"member": "Bi", "note": "Its own record lists doubts.", "PBEsol": 0.48, "r²SCAN+rVV10": 0.46, "RPBE": 0.5}, {"member": "Co", "note": "In r²SCAN+rVV10 its lone adatom is another, from a wider search. Its own record lists doubts.", "PBEsol": 0.7, "r²SCAN+rVV10": 0.43, "RPBE": 0.39}, {"member": "Cu", "note": "In r²SCAN+rVV10 and RPBE its lone adatom is another, from a wider search. Its own record lists doubts.", "PBEsol": 0.86, "r²SCAN+rVV10": 0.81, "RPBE": 0.71}, {"member": "Fe", "note": "Its own record lists doubts.", "PBEsol": 0.51, "r²SCAN+rVV10": 0.28, "RPBE": 0.16}, {"member": "In", "note": "Its own record lists doubts.", "PBEsol": -0.09, "r²SCAN+rVV10": -0.18}, {"member": "Ir", "note": "Its own record lists doubts.", "PBEsol": 1.8, "r²SCAN+rVV10": 1.87, "RPBE": 1.4}, {"member": "Mg", "note": "A reacted structure lies 3.4 eV lower in PBEsol. Its own record lists doubts.", "PBEsol": -0.1, "r²SCAN+rVV10": -0.29}, {"member": "Mn", "note": "A reacted structure lies 1.2 eV lower in PBEsol. Its own record lists doubts.", "PBEsol": 0.21, "r²SCAN+rVV10": 0.0, "RPBE": -0.07}, {"member": "Mo", "note": "Its flat form's atoms differ in height by 0.9 Å, so that form isn't a level layer. A reacted structure lies 5.8 eV lower in PBEsol. In r²SCAN+rVV10 and RPBE its lone adatom is another, from a wider search. Its own record lists doubts.", "PBEsol": 0.82, "r²SCAN+rVV10": 0.61, "RPBE": 0.22}, {"member": "Ni", "note": "A reacted structure lies 0.5 eV lower in PBEsol. In RPBE its lone adatom is another, from a wider search. Its own record lists doubts.", "PBEsol": 0.71, "r²SCAN+rVV10": 0.67, "RPBE": 0.59}, {"member": "Pd", "note": "Its own record lists doubts.", "PBEsol": 0.9, "r²SCAN+rVV10": 0.8, "RPBE": 0.63}, {"member": "Pt", "note": "Its own record lists doubts.", "PBEsol": 1.5, "r²SCAN+rVV10": 1.41, "RPBE": 1.21}, {"member": "Rh", "note": "Its own record lists doubts.", "PBEsol": 1.2, "r²SCAN+rVV10": 1.12, "RPBE": 1.13}, {"member": "Ru", "note": "Its own record lists doubts.", "PBEsol": 1.44, "r²SCAN+rVV10": 1.51, "RPBE": 1.58}, {"member": "Sb", "note": "Its own record lists doubts.", "PBEsol": 0.46, "r²SCAN+rVV10": 0.45, "RPBE": 0.51}, {"member": "Sn", "note": "Its flat form's atoms differ in height by 1.0 Å, so that form isn't a level layer. Its own record lists doubts.", "PBEsol": -0.07, "r²SCAN+rVV10": -0.3, "RPBE": -0.25}, {"member": "Zn", "note": "Its own record lists doubts.", "PBEsol": 0.43, "r²SCAN+rVV10": 0.6, "RPBE": 0.27}], "agreement": {"margin": 0.04, "r²SCAN+rVV10 against PBEsol": {"on_each_member's_sign": {"agree": 18, "disagree": 0, "too_close_to_tell": 2}, "on_each_pair's_order": {"agree": 167, "disagree": 8, "too_close_to_tell": 15}, "mean_difference": -0.0845, "mean_absolute_difference_as_percent_of_the_mean_size": 17.8, "mean_absolute_difference_in_changes_between_members_as_percent_of_their_mean_size": 25.4}, "RPBE against PBEsol": {"on_each_member's_sign": {"agree": 17, "disagree": 1}, "on_each_pair's_order": {"agree": 132, "disagree": 11, "too_close_to_tell": 10}, "mean_difference": -0.203, "mean_absolute_difference_as_percent_of_the_mean_size": 28.6, "mean_absolute_difference_in_changes_between_members_as_percent_of_their_mean_size": 35.2}}}, {"quantity": "energy per atom over the bulk metal, in eV", "methods_and_checks": ["Slab DFT in our DFT code, on the lowest flat and heaped clusters that a search with learned potentials and DFT found. Each semilocal method relaxed those, and any hybrid's or VASP's values are single points. A positive binding is a gain. One that breaks or much stretches a bond of the slab counts as reacted, and is used only where no other was found, or where most clusters react. A cluster is heaped if an atom sits on top of others, or stands over 1.2 Å above one and clearly further from the slab, so an upright one counts. Any other is called flat, and can be tilted, puckered or even three-dimensional. Either may be a saddle. This method missed our own marks against measurements. In r²SCAN+rVV10, dimers' binding on metals had a median error of 47% (0.09 eV; always guessing the measured median gives 34%), too strong in 6 of 14, with the right sign in 10 of 11 changes over 0.1 eV. Lone atoms' binding, nearly all on metals, had a median error of 26% (0.53 eV; always guessing the measured median gives 15%), too strong in 21 of 26, with the right sign in 48 of 62 changes over 0.1 eV. Whether the flat cluster of six is the lower gave the observed wetting in 50 of 59 pairs, and wrongly said 'wets' in 9 and 'does not wet' in 0, while guessing that metals alone are wetted gets 50. No nitride, silica or passivated face was among these. The search can miss a form's lowest cluster, and the slab, its mesh or a sheet's cell can be too small. A search of twice the effort from another seed, on 25 random pairs whose surface mostly stays intact, ended over 0.1 eV lower for 8 of 129 structures and as much higher for 1 (by at most 1.2 eV, or 11% of that one's binding against free atoms). It found 6 forms that the first hadn't, and missed 3. With a denser mesh (and a metal one layer thicker) or a wider sheet, the binding per atom of 12 clusters of four against free atoms moved by at most 0.09 eV (2%). Heaped less flat moved by at most 0.11 eV (10% of its mean size), but for one case whose new search missed the lowest heap, by 2.0 eV."], "members": [{"member": "Ag", "note": "Its own record lists doubts.", "PBEsol": 0.66, "r²SCAN+rVV10": 0.6, "RPBE": 0.42}, {"member": "Al", "note": "A reacted structure lies 6.5 eV lower in PBEsol. Its own record lists doubts.", "PBEsol": -1.02, "r²SCAN+rVV10": -1.17, "RPBE": -0.82}, {"member": "Au", "note": "In RPBE its lone adatom is another, from a wider search. Its own record lists doubts.", "PBEsol": 0.79, "r²SCAN+rVV10": 0.82, "RPBE": 0.52}, {"member": "Co", "note": "In r²SCAN+rVV10 its lone adatom is another, from a wider search. Its own record lists doubts.", "PBEsol": 1.09, "r²SCAN+rVV10": 0.75, "RPBE": 1.0}, {"member": "Cu", "note": "In r²SCAN+rVV10 and RPBE its lone adatom is another, from a wider search. Its own record lists doubts.", "PBEsol": 0.75, "r²SCAN+rVV10": 0.69, "RPBE": 0.57}, {"member": "Fe", "note": "Its own record lists doubts.", "PBEsol": 0.85, "r²SCAN+rVV10": 0.45, "RPBE": 0.77}, {"member": "Ir", "note": "Its own record lists doubts.", "PBEsol": 1.82, "r²SCAN+rVV10": 1.76, "RPBE": 1.51}, {"member": "Mg", "note": "A reacted structure lies 3.4 eV lower in PBEsol. Its own record lists doubts.", "PBEsol": -1.19, "r²SCAN+rVV10": -1.42}, {"member": "Mo", "note": "Its flat form's atoms differ in height by 0.9 Å, so that form isn't a level layer. A reacted structure lies 5.8 eV lower in PBEsol. In r²SCAN+rVV10 and RPBE its lone adatom is another, from a wider search. Its own record lists doubts.", "PBEsol": 0.87, "r²SCAN+rVV10": 0.83, "RPBE": 0.95}, {"member": "Ni", "note": "A reacted structure lies 0.5 eV lower in PBEsol. In RPBE its lone adatom is another, from a wider search. Its own record lists doubts.", "PBEsol": 1.05, "r²SCAN+rVV10": 0.81, "RPBE": 0.91}, {"member": "Pd", "note": "Its own record lists doubts.", "PBEsol": 1.04, "r²SCAN+rVV10": 1.03, "RPBE": 0.84}, {"member": "Pt", "note": "Its own record lists doubts.", "PBEsol": 1.24, "r²SCAN+rVV10": 1.23, "RPBE": 1.01}, {"member": "Rh", "note": "Its own record lists doubts.", "PBEsol": 1.49, "r²SCAN+rVV10": 1.42, "RPBE": 1.33}, {"member": "Ru", "note": "Its own record lists doubts.", "PBEsol": 1.63, "r²SCAN+rVV10": 1.57, "RPBE": 1.38}, {"member": "Zn", "note": "Its own record lists doubts.", "PBEsol": -0.05, "r²SCAN+rVV10": -0.19, "RPBE": -0.03}], "agreement": {"margin": 0.04, "r²SCAN+rVV10 against PBEsol": {"on_each_member's_sign": {"agree": 15, "disagree": 0}, "on_each_pair's_order": {"agree": 92, "disagree": 6, "too_close_to_tell": 7}, "mean_difference": -0.123, "mean_absolute_difference_as_percent_of_the_mean_size": 12.2, "mean_absolute_difference_in_changes_between_members_as_percent_of_their_mean_size": 15.1}, "RPBE against PBEsol": {"on_each_member's_sign": {"agree": 13, "disagree": 0, "too_close_to_tell": 1}, "on_each_pair's_order": {"agree": 84, "disagree": 1, "too_close_to_tell": 6}, "mean_difference": -0.132, "mean_absolute_difference_as_percent_of_the_mean_size": 17.1, "mean_absolute_difference_in_changes_between_members_as_percent_of_their_mean_size": 21.8}}}]}